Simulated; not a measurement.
{"formula": "La4FeOS6", "space_group": "P6_3mc", "property": "a calculation that gave no result", "of": {"calculation": "a switching path"}, "method": {"name": "a switching path, for the crystal as relaxed in r²SCAN", "program": "The DFT code for the ground state"}, "notes": ["The remaining notes are on the crystal's structure and ground state.", "r²SCAN can choose the wrong magnetic order, or give one to a crystal that really has none."], "caution": "The crystal's structure or ground state is in some doubt; see the notes after the results.", "structure": {"cell": {"a": 9.49, "c": 6.824}, "sites": [["La", "2b", "1/3", "2/3", 0], ["La", "6c", 0.1967, 0.8033, 0.466], ["Fe", "2a", 0, 0, 0.2824], ["O", "2b", "1/3", "2/3", 0.3449], ["S", "6c", 0.1198, 0.8802, 0.0683], ["S", "6c", 0.4698, 0.5302, 0.7458]], "relaxed_in": "r²SCAN", "starting_structure": "a guess, made by putting other elements into a known structure and scaling its cell"}, "ground_state": {"method": "r²SCAN", "program": "dft", "energy_above_hull_meV_per_atom": 32, "magnetic_order": "ferromagnetic", "kind_of_order_is_decided_in_this_method": false}, "notes_on_the_results": {"notes": ["The polarisation would be the change from a reference, a non-polar structure halfway to the reversed crystal, and each near one that DFT was given couldn't be relaxed, or changed too far as it relaxed. The search went on to far references, which take a large shear, or a shift of over 1.2 Å for some atom or 0.56 Å as a root mean square. Their paths' values are printed only for comparison, since a real crystal may well not switch by so long a route. A far one, in space group P-1, lies 246 meV per atom above the crystal. Its unrelaxed path's barrier is 355 meV per atom, and it carries 57.6 μC/cm². Of six far references that were found, DFT was given only the two that a learned potential, PET-OMat, chose after relaxing each itself. No value here is the potential's.", "The remaining notes are on the crystal's structure and ground state.", "Another structure of this formula, one built by analogy with a form of Nd₄FeOS₆, in space group P3m1, lies 5 meV per atom below the crystal.", "The magnetic order is undecided, since an order that lay near or below parallel spins in rougher runs has no final run on this structure.", "A distortion to a lower symmetry strains the crystal by up to 1.0% and shifts atoms by up to 0.09 Å, which is averaged out in the structure that is given.", "Without a U, the gap in r²SCAN of a compound with moments on an open d shell can be several times too narrow."]}, "run_times": {"this_calculation": ["r²SCAN relaxation, 5 runs (24 atoms, spin-polarised): from 39 s (36 k-points, 2 steps) to 6.6 min (45 k-points, 18 steps) on 16 vCPUs, summing to 13 min.", "r²SCAN single point, 3 runs (24 atoms, spin-polarised): from 45 s (80 k-points) to 74 s (72 k-points) on 16 vCPUs (AMD EPYC), summing to 2.7 min.", "The learned potential PET-OMat, screening of polarisation-switching paths (24 atoms, 6 paths): 34 s on 4 vCPUs (Intel Xeon).", "r²SCAN single point with band energies, 3 runs (24 atoms, 72 k-points, spin-polarised): from 73 s (bands at 15 k-points) to 2.1 min (bands at 96 k-points) on 16 vCPUs (AMD EPYC), summing to 4.8 min.", "r²SCAN single point with Berry-phase polarisation, 11 runs (24 atoms, 36 k-points, spin-polarised): 29 to 85 s each on 16 vCPUs (AMD EPYC), summing to 8.2 min.", "Together these used 7.8 vCPU-hours."]}}